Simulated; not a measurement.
{"title": "Ordered monolayers of R–SH (R = benzyl) on bare monoclinic ZrO₂(-111)", "method": "Plane-wave PAW DFT in VASP 6.6.1, at 0 K with no vibrations. rev-vdW-DF2 relaxed the structures, and r²SCAN+rVV10, optB88-vdW and BEEF-vdW are single points on those. The three vdW-DFs use VASP's recommended PAW datasets at 500 eV, and r²SCAN+rVV10 harder ones at 600 eV. The single points have real-space projectors, a dipole correction and on a metal a finer mesh of k-points than the relaxations. Smearing is Gaussian, of 0.15 eV on a metal and otherwise 0.03, and energies are extrapolated to none. At each density, rigid molecules with extended chains were packed from random starts, the learned potential PET-MAD-S with D3 relaxed and varied the best of those, and DFT relaxed the lowest few. The free molecule is the lowest of up to four conformers, with its chain extended. A second search on the potential began from the lowest arrangements of the heads and their protons that it had found with ethyl tails.", "known_errors": "This kind of calculation missed our marks against measured monolayers, each of which was compared at its measured density, or else at the one with the lowest energy per molecule. For 33 layers the change of work function was off by 0.5 to 0.6 eV (69 to 87%, by the functional), mostly too negative, which is about as poor as guessing one value. Only 8 of those were measured from a clean face, and there rev-vdW-DF2 was off by 0.4 eV (56%). The tilts of 22 were off by 23° (109%), mostly too large. The thicknesses of 13 were off by 18%, and the densities of 18 by 19%, both mostly too small. The energies are unchecked. A second, harder search of 55 random layers found a packing over 0.1 eV lower for 3 of them, by up to 0.3 eV (16%). It moved their changes of work function, which depend strongly on the packing, by about 0.14 eV (12%) on average, and by up to 1.6 eV. Finer k-points moved 16 layers' energies by at most 0.02 eV (0.3% on average). The layer is a perfect crystal with at most three molecules in its cell, on a flat face. So small a cell can space the heads unevenly, which overstates a layer's crowding. A real layer has disordered chains, domains and pinholes, and may rebuild the face, as thiolates do on Cu, Ag and Au by binding adatoms. The search started from the stated form of the head, with acidic protons free to move, so another form may be lower. No barrier to forming the layer, or to its falling apart, was calculated. The energies leave out the entropy that a gas loses on binding, and any solvent, so they don't by themselves say which density forms. ", "face": {"name": "bare monoclinic ZrO₂(-111)", "made": "The slab was cut from the bulk crystal, with 3 trilayers, of which the lowest is held. Its back is bare and relaxed. It keeps the lattice constants of r²SCAN+rVV10, and was relaxed again in each layer's own cell."}, "molecule": {"formula": "C₇H₈S", "smiles": "SCc1ccccc1", "R": "benzyl"}, "equation": "R–SH → RS* + H*", "notation": "* marks what is on the face, and a negative energy is downhill from the clean face and the gas. The H* is on one of the face's anions. A tilt is from the face's normal, and the thickness runs from the clean face's highest atom to each molecule's highest, both other than H, and is averaged over the cell's molecules. The change of work function is that of the vacuum level over the face, against that under the slab. It leaves out band bending.", "layers": [{"molecules_per_nm²": 4.51, "area_per_molecule_Å²": 22.2, "molecules_in_the_cell": 2, "k_points": "3×3", "energy_of_the_equation_per_molecule_eV": {"rev-vdW-DF2": -1.47, "r²SCAN+rVV10": -1.64, "optB88-vdW": -1.69, "BEEF-vdW": -0.97}, "energy_per_area_in_rev-vdW-DF2_eV_per_nm²": -6.6, "change_of_work_function_eV": {"rev-vdW-DF2": -1.27, "r²SCAN+rVV10": -1.25, "optB88-vdW": -1.26, "BEEF-vdW": -1.2}, "tilt_of_each_tail_degrees": [20, 16], "thickness_Å": 6.4, "each_molecule's_bonds_to_the_face_Å": ["S–Zr 2.74, S–Zr 2.83", "S–Zr 2.87"], "packings_relaxed_with_the_potential": 408, "DFT's_other_packings_above_it_eV_per_molecule": [0.01, 0.09, 0.29], "notes_on_the_results": {"doubts": ["Protons moved as it relaxed. In each cell the molecules have given 1 to the face, where by the equation they give 2. The values are of the relaxed structure."]}}, {"molecules_per_nm²": 2.25, "area_per_molecule_Å²": 44.3, "molecules_in_the_cell": 1, "k_points": "3×3", "energy_of_the_equation_per_molecule_eV": {"rev-vdW-DF2": -1.89, "r²SCAN+rVV10": -2.14, "optB88-vdW": -2.08, "BEEF-vdW": -1.3}, "energy_per_area_in_rev-vdW-DF2_eV_per_nm²": -4.3, "change_of_work_function_eV": {"rev-vdW-DF2": -0.48, "r²SCAN+rVV10": -0.43, "optB88-vdW": -0.47, "BEEF-vdW": -0.41}, "tilt_of_each_tail_degrees": [72], "thickness_Å": 3.6, "each_molecule's_bonds_to_the_face_Å": ["S–Zr 2.61, S–Zr 2.90"], "packings_relaxed_with_the_potential": 185, "DFT's_other_packings_above_it_eV_per_molecule": [0.08, 0.14]}], "between_the_densities": {"molecules_per_nm²_with_the_lowest_energy_per_molecule": {"rev-vdW-DF2": 2.25, "r²SCAN+rVV10": 2.25, "optB88-vdW": 2.25, "BEEF-vdW": 2.25}, "one_density_is_within_0.05_eV_of_the_lowest_in_every_method": true, "energy_of_each_added_molecule_eV": {"from 2.25 to 4.51 per nm²": {"rev-vdW-DF2": -1.1, "r²SCAN+rVV10": -1.1, "optB88-vdW": -1.3, "BEEF-vdW": -0.6}}, "note": "An added molecule's energy is a small difference between two layers, which magnifies their errors several times."}, "structure_of_one_layer": {"molecules_per_nm²": 4.51, "cell_Å": [[6.32, 3.705, 0.0], [-5.65, 3.705, 0.0], [0.0, 0.0, 36.0]], "atoms_Å": ["O -3.97 3.23 1.00 held", "O 5.03 4.15 1.45 held", "O -1.21 4.24 1.54 held", "Zr -2.44 2.35 1.90 held", "O 2.58 4.36 1.93 held", "Zr 3.83 2.60 2.15 held", "Zr 0.66 3.83 2.43 held", "O 1.80 2.03 2.14 held", "Zr 0.59 0.35 2.43 held", "O 0.23 5.85 2.95 held", "O -0.56 2.26 3.15 held", "O -3.38 3.10 3.50 held", "O 3.77 2.96 4.15", "O 1.05 3.92 4.53", "O 0.24 0.31 4.75", "Zr -0.11 5.78 5.07", "O -1.40 4.17 5.21", "Zr -0.28 2.31 5.33", "Zr -3.37 3.58 5.51", "O -2.23 1.72 5.61", "Zr 2.80 3.85 5.80", "O 1.78 1.88 6.09", "O 1.65 5.70 6.35", "O 4.54 2.90 6.67", "O -0.23 2.81 7.38", "O -3.04 3.67 7.66", "O 2.42 3.73 7.91", "Zr 1.48 1.79 8.27", "O 0.24 0.17 8.60", "Zr 2.07 5.77 8.50", "Zr 4.54 3.28 8.68", "O 0.15 5.17 8.99", "Zr -1.31 3.60 8.97", "O -2.21 1.57 8.96", "O -2.37 5.46 9.35", "O 0.37 2.62 9.99", "S 2.56 -0.81 10.94", "C 2.04 0.53 12.08", "C 2.59 0.41 13.49", "C 2.03 1.23 14.48", "C 2.48 1.18 15.80", "C 3.51 0.30 16.15", "C 4.08 -0.51 15.18", "C 3.62 -0.46 13.86", "H 0.94 0.54 12.15", "H 2.35 1.49 11.62", "H 1.21 1.91 14.21", "H 2.02 1.82 16.56", "H 3.87 0.27 17.18", "H 4.89 -1.20 15.44", "H 4.06 -1.12 13.10", "S 4.91 3.65 11.50", "C 5.45 2.07 12.24", "C 5.86 2.16 13.68", "C 5.22 3.01 14.60", "C 5.60 3.02 15.94", "C 6.64 2.20 16.38", "C 7.29 1.36 15.48", "C 6.90 1.34 14.14", "H 6.30 1.75 11.61", "H 4.64 1.34 12.09", "H 4.42 3.67 14.26", "H 5.09 3.69 16.64", "H 6.95 2.23 17.43", "H 8.11 0.72 15.81", "H 7.41 0.69 13.43", "H -2.02 7.39 11.93", "H 0.09 1.92 10.62"]}, "run_times": ["rev-vdW-DF2 relaxation of a molecule in VASP, with the learned potential PET-MAD-S choosing the steps, 2 runs (16 atoms): 227 to 473 s each on 32 vCPUs (AMD EPYC).", "single points of a molecule in VASP, in rev-vdW-DF2, optB88-vdW, BEEF-vdW (16 atoms): 255 s on 32 vCPUs (AMD EPYC).", "single points of a molecule in VASP, in r²SCAN+rVV10 (16 atoms): 181 s on 32 vCPUs (AMD EPYC).", "search over packings with the learned potential PET-MAD-S and D3, 6 runs (54 to 68 atoms): 381 to 691 s each on 32 vCPUs (AMD EPYC, Intel Xeon).", "rev-vdW-DF2 relaxation in VASP, with the learned potential PET-MAD-S choosing the steps, 7 runs (52 to 68 atoms): 325 to 1,414 s each on 32 vCPUs (AMD EPYC, Intel Xeon).", "rev-vdW-DF2 relaxation in VASP, with the learned potential PET-MAD-S choosing the steps, 3 runs (36 atoms): 635 to 1,010 s each on 16 vCPUs (AMD EPYC, Intel Xeon).", "single points in VASP, in rev-vdW-DF2, optB88-vdW, BEEF-vdW, 2 runs (52 to 68 atoms): 371 to 818 s each on 32 vCPUs (AMD EPYC, Intel Xeon).", "single points in VASP, in r²SCAN+rVV10, 3 runs (36 to 68 atoms): 521 to 860 s each on 32 vCPUs (AMD EPYC, Intel Xeon).", "single points in VASP, in rev-vdW-DF2, with spin, 2 runs (52 to 68 atoms): 403 to 641 s each on 32 vCPUs (AMD EPYC, Intel Xeon).", "single points in VASP, in rev-vdW-DF2, optB88-vdW, BEEF-vdW (36 atoms): 695 s on 16 vCPUs (Intel Xeon).", "search over packings with the learned potential PET-MAD-S and D3, 6 runs (45 to 52 atoms): 152 to 536 s each on 16 vCPUs (AMD EPYC, Intel Xeon)."]}